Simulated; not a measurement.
{"formula": "La2RhN3", "space_group": "Immm", "property": "orbital make-up of the electronic states", "method": {"name": "r²SCAN, with Löwdin's projections of the states", "program": "our DFT code", "known_error": "In our tests on 61 crystals, our DFT code and VASP agreed within 0.05 eV on a centre and 1 point on a share nine times in ten, but another choice of orbitals often changes a share by 10 to 60% of itself, and typically moves a centre by 0.1 eV, or by 0.3 for an early metal's d and 0.7 for a metal's p."}, "notes": ["Our DFT code projects the states on free atoms' orbitals, made orthogonal by Löwdin's method, and our own script averages over energy, so counts and shares are approximate.", "A shell's centre is the mean energy of the middle 80% of its filled states, over all its element's atoms, and its marks are the means around their 10% and 90% points. Its count includes its share of the bonds, so a formally empty shell has one too.", "What a shell has below the lowest energy that is counted, as in the 2s bands of N, O and F, is left out, so its count can be short.", "Energies are from the Fermi level, and states are counted down to −12 eV. A shell may have gaps between its marks, so its centre is a mean and needn't be a level. Weight in a distant band can pull a mark far out, and the centre too.", "Densities of states are of both spins, and are converged to about 5%, except beside narrow peaks and in dips. Those at the Fermi level are averaged over about 0.1 eV, so beside a steep edge they take in its tail.", "The rest of the states lies in shells that aren't named, such as most elements' outer s, or in no orbital, as between the atoms. Most metals' empty p shells aren't projected on, so their neighbours' counts and shares take in part of that weight.", "The d shell of La is wide enough to take in part of the neighbours' states, so its weight in the filled states and at the Fermi level can be too high.", "The f shell of La is empty in the free atom, so its count is mixed in from other states, and its weight in the filled states and at the Fermi level depends much on the projection."], "structure": {"cell": {"a": 3.714, "b": 3.77, "c": 13.232}, "sites": [["La", "4i", 0, 0, 0.349], ["Rh", "2a", 0, 0, 0], ["N", "2d", 0.5, 0, 0.5], ["N", "4i", 0, 0, 0.1653]], "relaxed_in": "r²SCAN", "starting_structure": "a guess, made by putting other elements into another crystal's structure, and relaxing or resizing it with learned potentials"}, "values": {"filled_shells": {"La 5d": {"electrons_per_atom": 1.5, "centre_eV": -2.19, "lower_mark_eV": -5.3, "upper_mark_eV": -0.7}, "La 4f": {"electrons_per_atom": 0.2, "centre_eV": -1.38, "lower_mark_eV": -4.6, "upper_mark_eV": -0.2}, "Rh 4d": {"electrons_per_atom": 7.5, "centre_eV": -3.06, "lower_mark_eV": -5.7, "upper_mark_eV": -0.6}, "N 2p": {"electrons_per_atom": 3.9, "centre_eV": -2.35, "lower_mark_eV": -5.4, "upper_mark_eV": -0.5}}, "states_at_the_fermi_level_per_eV_per_atom": 0.35, "mean_states_per_eV_per_atom_in_ranges_from_the_fermi_level": {"−1.5 to 0 eV": 0.86, "−0.3 to 0 eV": 0.55, "0 to 0.3 eV": 0.24, "0 to 1.5 eV": 0.24}, "shares_at_the_fermi_level_percent": {"N 2p": 56, "Rh 4d": 28, "La 5d": 7, "La 4f": 6, "the rest": 3}, "states_at_the_fermi_level_per_eV_per_atom_of_its_element": {"La 5d": 0.073, "La 4f": 0.06, "Rh 4d": 0.59, "N 2p": 0.4}}, "ground_state": {"method": "r²SCAN", "program": "our DFT code", "energy_above_hull_meV_per_atom": 0, "magnetic_order": "none"}, "notes_on_the_results": {"notes": ["Within 1.5 eV of the Fermi level the density of states, per eV and atom and averaged over about 0.1 eV, is highest (1.19) at −1.05 eV. It stays above half of that from −1.38 to −0.23 eV. Within 1.5 eV of the Fermi level it is lowest (0.090) at the upper end of that range."]}, "run_times": {"this_property": ["Our DFT code, r²SCAN single point with density of states (6 atoms, 10×10×10 k-mesh, 18×18×18 k-mesh for the density of states): 22 s on 16 vCPUs (AMD EPYC)."]}}